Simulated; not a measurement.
{"formula": "V4MnSi3", "space_group": "I4/mcm", "property": "orbital make-up of the electronic states", "method": {"name": "r²SCAN, with Löwdin's projections of the states", "program": "our DFT code", "known_error": "In our tests on 61 crystals, our DFT code and VASP agreed within 0.05 eV on a centre and 1 point on a share nine times in ten, but another choice of orbitals often changes a share by 10 to 60% of itself, and typically moves a centre by 0.1 eV, or by 0.3 for an early metal's d and 0.7 for a metal's p."}, "notes": ["Our DFT code projects the states on free atoms' orbitals, made orthogonal by Löwdin's method, and our own script averages over energy, so counts and shares are approximate.", "A shell's centre is the mean energy of the middle 80% of its filled states, over all its element's atoms, and its marks are the means around their 10% and 90% points. Its count includes its share of the bonds, so a formally empty shell has one too.", "Energies are from the Fermi level, and states are counted down to −12 eV, or −17 for V 3d and Si 3p. A shell may have gaps between its marks, so its centre is a mean and needn't be a level. Weight in a distant band can pull a mark far out, and the centre too.", "Densities of states are of both spins, and are converged to about 5%, except beside narrow peaks and in dips. Those at the Fermi level are averaged over about 0.1 eV, so beside a steep edge they take in its tail.", "The rest of the states lies in shells that aren't named, such as most elements' outer s, or in no orbital, as between the atoms. Most metals' empty p shells aren't projected on, so their neighbours' counts and shares take in part of that weight.", "The remaining notes are on the crystal's structure and ground state.", "r²SCAN can give a metal moments that are too large, or that the real one lacks, and can choose the wrong order."], "caution": "The crystal's structure or ground state is in some doubt; see the notes after the results.", "values": {"filled_shells": {"V 3d": {"electrons_per_atom": 4.1, "centre_eV": -1.91, "lower_mark_eV": -4.8, "upper_mark_eV": -0.4}, "Mn 3d": {"electrons_per_atom": 5.8, "centre_eV": -2.55, "lower_mark_eV": -4.5, "upper_mark_eV": -0.7}, "Si 3p": {"electrons_per_atom": 3.1, "centre_eV": -3.91, "lower_mark_eV": -6.9, "upper_mark_eV": -1.9}}, "states_at_the_fermi_level_per_eV_per_atom": 0.56, "mean_states_per_eV_per_atom_in_ranges_from_the_fermi_level": {"−1.5 to 0 eV": 0.86, "−0.3 to 0 eV": 0.62, "0 to 0.3 eV": 0.59, "0 to 1.5 eV": 0.88}, "shares_at_the_fermi_level_percent": {"V 3d": 76, "Mn 3d": 12, "Si 3p": 5, "the rest": 7}, "states_at_the_fermi_level_per_eV_per_atom_of_its_element": {"V 3d": 0.85, "Mn 3d": 0.52, "Si 3p": 0.081}}, "structure": {"cell": {"a": 9.29, "c": 4.699}, "sites": [["V", "16k", 0.0785, 0.2233, 0], ["Mn", "4b", 0, 0.5, 0.25], ["Si", "4a", 0, 0, 0.25], ["Si", "8h", 0.1619, 0.6619, 0]], "relaxed_in": "r²SCAN", "starting_structure": "a guess, made by putting other elements into a known structure and scaling its cell"}, "ground_state": {"method": "r²SCAN", "program": "our DFT code", "energy_above_hull_meV_per_atom": 6, "magnetic_order": "antiferromagnetic"}, "notes_on_the_results": {"notes": ["Within 1.5 eV of the Fermi level the density of states, per eV and atom and averaged over about 0.1 eV, is highest (1.18) at +1.25 eV. Within 1.5 eV of the Fermi level it is lowest (0.54) at −0.05 eV.", "The remaining notes are on the crystal's structure and ground state.", "A non-collinear magnetic order, of which none was calculated, is likely to be lower.", "In its magnetic order, a distortion shifts atoms by up to 0.03 Å, which is averaged out in the structure that is given."]}, "run_times": {"this_property": ["Our DFT code, r²SCAN single point with density of states (32 atoms, 180 k-points, 800-point k-mesh for the density of states, spin-polarised): 7.0 min on 16 vCPUs (AMD EPYC)."]}}